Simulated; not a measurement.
{"series": "The 180° wall on (11-20), the armchair inversion boundary, in AlN alloyed with Sc and Y in the ratio 1:1, in arrangement 1", "what_changes": "the share of its Al that is replaced", "about": "These values are gathered from the members' own records, and the series may have further members that aren't given here. A pair of members is compared in the methods that have both. The methods disagree on it if two put it in opposite orders, each by more than any stated margin, and it's otherwise too close to tell if one is within that margin. Signs are counted likewise. A percentage is null where the mean size is within the margin. Agreement between methods doesn't show that they're right.", "quantities": [{"quantity": "the wall's energy, in mJ/m²", "methods_and_checks": ["Plane-wave PAW DFT at 0 K in the DFT code. The structures are r²SCAN+rVV10's, and the other methods are single points on those, scaled to their own lattices. No directly measured wall energy was found to check these against."], "members": [{"member": "8.3%", "r²SCAN+rVV10": 254.0, "r²SCAN": 240.0, "PBEsol": 248.0, "LDA": 261.0, "HSE06": 242.0}, {"member": "16.7%", "r²SCAN+rVV10": 251.0, "r²SCAN": 239.0, "PBEsol": 238.0, "LDA": 252.0, "HSE06": 237.0}, {"member": "25.0%", "r²SCAN+rVV10": 242.0, "r²SCAN": 232.0, "PBEsol": 225.0, "LDA": 238.0, "HSE06": 227.0}, {"member": "33.3%", "r²SCAN+rVV10": 195.0, "r²SCAN": 187.0, "PBEsol": 180.0, "LDA": 189.0, "HSE06": 184.0}, {"member": "41.7%", "r²SCAN+rVV10": 181.0, "r²SCAN": 175.0, "PBEsol": 165.0, "LDA": 174.0, "HSE06": 171.0}, {"member": "50.0%", "r²SCAN+rVV10": 171.0, "r²SCAN": 166.0, "PBEsol": 158.0, "LDA": 166.0, "HSE06": 160.0}], "agreement": {"margin": 10.0, "all methods": {"on_each_member's_sign": {"agree": 6, "disagree": 0}, "on_each_pair's_order": {"agree": 11, "disagree": 0, "too_close_to_tell": 4}}, "r²SCAN against r²SCAN+rVV10": {"on_each_member's_sign": {"agree": 6, "disagree": 0}, "on_each_pair's_order": {"agree": 11, "disagree": 0, "too_close_to_tell": 4}, "mean_difference": -9.17, "mean_absolute_difference_as_percent_of_the_mean_size": 4.3, "mean_absolute_difference_in_changes_between_members_as_percent_of_their_mean_size": 9.7}, "PBEsol against r²SCAN+rVV10": {"on_each_member's_sign": {"agree": 6, "disagree": 0}, "on_each_pair's_order": {"agree": 12, "disagree": 0, "too_close_to_tell": 3}, "mean_difference": -13.3, "mean_absolute_difference_as_percent_of_the_mean_size": 6.2, "mean_absolute_difference_in_changes_between_members_as_percent_of_their_mean_size": 9.8}, "LDA against r²SCAN+rVV10": {"on_each_member's_sign": {"agree": 6, "disagree": 0}, "on_each_pair's_order": {"agree": 12, "disagree": 0, "too_close_to_tell": 3}, "mean_difference": -2.33, "mean_absolute_difference_as_percent_of_the_mean_size": 2.3, "mean_absolute_difference_in_changes_between_members_as_percent_of_their_mean_size": 13.7}, "HSE06 against r²SCAN+rVV10": {"on_each_member's_sign": {"agree": 6, "disagree": 0}, "on_each_pair's_order": {"agree": 12, "disagree": 0, "too_close_to_tell": 3}, "mean_difference": -12.2, "mean_absolute_difference_as_percent_of_the_mean_size": 5.6, "mean_absolute_difference_in_changes_between_members_as_percent_of_their_mean_size": 5.2}}}, {"quantity": "the mean barrier to one step of the wall, in mJ/m²", "methods_and_checks": ["Plane-wave PAW DFT at 0 K in the DFT code. The structures are r²SCAN+rVV10's, and the other methods are single points on those, scaled to their own lattices. These barriers are for a periodic cell, and none has been checked against a measurement. In AlN eight defects' effects on one changed by 100% of their mean size, on average, in a cell of twice the area. The wall was held flat, so that all the rows of atoms in one plane reverse together. A wall that moves row by row meets lower barriers."], "members": [{"member": "8.3%", "r²SCAN+rVV10": 280.0, "r²SCAN": 280.0, "PBEsol": 254.0, "LDA": 268.0, "HSE06": 276.0}, {"member": "16.7%", "r²SCAN+rVV10": 236.0, "r²SCAN": 237.0, "PBEsol": 212.0, "LDA": 223.0, "HSE06": 233.0}, {"member": "25.0%", "r²SCAN+rVV10": 206.0, "r²SCAN": 207.0, "PBEsol": 186.0, "LDA": 196.0, "HSE06": 204.0}, {"member": "33.3%", "r²SCAN+rVV10": 138.0, "r²SCAN": 139.0, "PBEsol": 124.0, "LDA": 130.0, "HSE06": 137.0}, {"member": "41.7%", "r²SCAN+rVV10": 134.0, "r²SCAN": 135.0, "PBEsol": 118.0, "LDA": 124.0, "HSE06": 132.0}, {"member": "50.0%", "r²SCAN+rVV10": 127.0, "r²SCAN": 128.0, "PBEsol": 111.0, "LDA": 116.0, "HSE06": 126.0}], "agreement": {"margin": 10.0, "all methods": {"on_each_member's_sign": {"agree": 6, "disagree": 0}, "on_each_pair's_order": {"agree": 13, "disagree": 0, "too_close_to_tell": 2}}, "r²SCAN against r²SCAN+rVV10": {"on_each_member's_sign": {"agree": 6, "disagree": 0}, "on_each_pair's_order": {"agree": 13, "disagree": 0, "too_close_to_tell": 2}, "mean_difference": 0.833, "mean_absolute_difference_as_percent_of_the_mean_size": 0.4, "mean_absolute_difference_in_changes_between_members_as_percent_of_their_mean_size": 0.4}, "PBEsol against r²SCAN+rVV10": {"on_each_member's_sign": {"agree": 6, "disagree": 0}, "on_each_pair's_order": {"agree": 13, "disagree": 0, "too_close_to_tell": 2}, "mean_difference": -19.3, "mean_absolute_difference_as_percent_of_the_mean_size": 10.3, "mean_absolute_difference_in_changes_between_members_as_percent_of_their_mean_size": 7.7}, "LDA against r²SCAN+rVV10": {"on_each_member's_sign": {"agree": 6, "disagree": 0}, "on_each_pair's_order": {"agree": 13, "disagree": 0, "too_close_to_tell": 2}, "mean_difference": -10.7, "mean_absolute_difference_as_percent_of_the_mean_size": 5.7, "mean_absolute_difference_in_changes_between_members_as_percent_of_their_mean_size": 2.8}, "HSE06 against r²SCAN+rVV10": {"on_each_member's_sign": {"agree": 6, "disagree": 0}, "on_each_pair's_order": {"agree": 13, "disagree": 0, "too_close_to_tell": 2}, "mean_difference": -2.17, "mean_absolute_difference_as_percent_of_the_mean_size": 1.2, "mean_absolute_difference_in_changes_between_members_as_percent_of_their_mean_size": 1.8}}}]}